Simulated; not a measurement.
{"material": "amorphous Ge₁₃Si₁₃As₇Se₆₇", "family": "chalcogenide glasses", "design": {"Ge": 13, "As": 7, "Sb": 0, "Si": 13, "Ga": 0, "chalcogens": {"Se": 100}}, "nominal_atomic_percent": {"Ge": 13, "Si": 13, "As": 7, "Se": 67.0}, "method": "One small cell of this glass, which a learned potential quenched from the melt. r²SCAN-D3 in the DFT code relaxed the atoms without spin, in a cell whose volume the potential had set, and HSE06 was run on the result. A gap lies between a cell's highest filled and lowest empty levels at Γ. The gap without tail states leaves about four orbitals per hundred atoms out of each band. The formation energy is from the elements' crystals, with no correction. The quench is many orders of magnitude faster than any real melt's, and the glass has no hydrogen or pores, so a deposited film may be denser or lighter. This composition may crystallise or unmix when it is really melted. In tests r²SCAN-D3 lowered the potential's resting cells by 20 to 75 meV/atom, so the potential's structures are approximate.", "check_against_measurements": "None of these values has been checked against measurements.", "atoms_in_the_cell": {"As": 6, "Ge": 10, "Se": 53, "Si": 10}, "shows_crystalline_order": false, "formation_energy_ev_per_atom": -0.228, "r2scan_gap_ev": 0.896, "r2scan_gap_without_tail_states_ev": 1.56, "hse06_gap_ev": 1.373, "hse06_gap_without_tail_states_ev": 2.142, "relaxation": {"converged": true, "steps": 13, "energy_change_ev": -1.496, "largest_force_left_ev_per_angstrom": 0.049}, "structure_from_the_learned_potential": {"cubic_cell_side_angstrom": 13.772, "positions_angstrom": {"As": [[12.896, 5.229, 9.744], [10.212, 2.607, 2.263], [6.044, 0.813, 10.279], [3.181, 9.928, 10.852], [2.604, 5.09, 5.132], [8.511, 9.424, 9.915]], "Ge": [[6.406, 4.772, 13.496], [11.986, 1.957, 8.857], [11.577, 8.473, 8.765], [4.538, 2.725, 7.379], [12.13, 7.92, 3.238], [0.65, 11.752, 11.533], [6.113, 9.58, 6.023], [11.373, 12.855, 2.81], [3.174, 10.715, 5.964], [9.944, 9.625, 5.518]], "Se": [[1.077, 9.576, 6.165], [12.119, 4.045, 7.742], [1.56, 13.717, 2.514], [7.066, 3.894, 1.813], [9.256, 0.58, 3.399], [0.327, 0.855, 8.96], [1.445, 4.526, 9.783], [2.368, 3.077, 6.446], [10.214, 11.807, 0.922], [11.076, 3.597, 4.283], [13.637, 7.304, 8.732], [7.901, 2.361, 6.257], [6.481, 8.176, 10.289], [7.069, 13.155, 8.615], [9.872, 8.659, 3.36], [6.611, 12.281, 1.656], [12.17, 11.027, 11.272], [3.081, 6.853, 6.787], [2.01, 11.646, 9.611], [12.07, 6.201, 1.576], [11.663, 2.202, 11.196], [2.735, 13.063, 6.017], [10.174, 7.797, 10.554], [13.21, 0.858, 5.15], [4.639, 10.24, 7.777], [5.646, 4.653, 8.23], [5.401, 0.53, 1.975], [11.612, 11.359, 5.683], [8.18, 2.472, 10.014], [10.527, 0.437, 7.745], [1.897, 10.248, 12.871], [5.268, 2.85, 12.735], [3.931, 1.345, 9.215], [8.202, 9.012, 13.57], [5.205, 6.783, 13.51], [8.241, 5.45, 12.196], [10.274, 7.757, 6.918], [5.797, 1.452, 5.787], [13.201, 6.542, 4.873], [12.138, 1.288, 1.402], [8.621, 10.677, 11.983], [4.932, 4.912, 4.475], [5.25, 11.118, 11.438], [8.038, 10.998, 5.972], [4.574, 13.247, 11.971], [13.474, 9.828, 2.64], [4.579, 9.927, 4.23], [0.821, 3.652, 2.786], [1.485, 3.252, 11.75], [8.439, 1.026, 13.483], [12.008, 10.821, 8.916], [6.975, 7.377, 6.298], [0.631, 0.041, 12.712]], "Si": [[0.951, 12.983, 4.589], [6.573, 1.978, 0.651], [13.65, 10.852, 4.693], [7.069, 7.411, 12.345], [0.008, 1.533, 3.038], [0.085, 1.557, 11.107], [8.41, 1.206, 8.195], [8.628, 13.304, 1.421], [12.717, 4.904, 3.34], [5.161, 6.005, 6.458]]}}, "structure_relaxed_by_dft": {"cubic_cell_side_angstrom": 13.772, "positions_angstrom": {"As": [[12.767, 5.469, 10.111], [10.352, 2.543, 1.926], [6.068, 0.665, 10.629], [2.7, 9.711, 10.648], [2.399, 5.212, 5.628], [8.192, 9.142, 9.917]], "Ge": [[6.554, 4.58, 0.332], [11.85, 2.16, 9.026], [11.48, 8.643, 8.789], [4.671, 2.72, 7.559], [12.167, 7.994, 2.926], [0.308, 11.759, 11.292], [6.076, 9.649, 5.942], [11.872, 12.903, 2.338], [3.126, 10.754, 5.809], [9.987, 9.708, 5.294]], "Se": [[0.997, 9.632, 5.937], [11.888, 4.352, 8.11], [1.752, 0.145, 2.325], [7.171, 3.417, 2.337], [9.693, 0.455, 3.135], [0.273, 1.175, 9.092], [1.273, 4.669, 10.193], [2.431, 3.135, 6.818], [10.584, 11.755, 0.599], [11.152, 3.791, 3.843], [13.555, 7.512, 9.082], [7.924, 1.593, 6.207], [6.477, 7.61, 10.625], [7.264, 12.969, 9.101], [9.874, 8.562, 3.209], [7.047, 11.912, 1.665], [11.72, 11.646, 10.921], [3.115, 6.929, 7.227], [1.688, 11.529, 9.405], [12.277, 6.39, 1.165], [11.521, 2.174, 11.373], [2.651, 13.086, 5.846], [10.086, 7.763, 10.469], [13.244, 1.055, 4.817], [4.609, 10.496, 7.637], [6.038, 4.627, 7.995], [5.881, 0.068, 2.39], [11.524, 11.594, 5.184], [8.175, 2.663, 9.897], [10.599, 0.642, 7.731], [1.191, 9.971, 12.543], [5.24, 2.78, 13.253], [4.077, 1.45, 9.464], [8.45, 8.97, 13.544], [5.401, 6.635, 0.33], [8.464, 5.31, 12.922], [10.627, 7.923, 6.667], [5.618, 1.303, 5.899], [13.227, 6.617, 4.565], [12.43, 1.56, 1.034], [8.169, 10.58, 11.839], [4.537, 5.262, 4.506], [4.802, 10.629, 11.414], [8.05, 11.038, 5.776], [4.587, 12.871, 12.0], [13.513, 9.917, 2.385], [4.579, 9.931, 4.098], [1.021, 3.863, 2.608], [1.217, 3.38, 12.142], [8.382, 0.913, 13.422], [11.601, 11.015, 8.684], [6.93, 7.514, 6.444], [0.709, 13.683, 12.639]], "Si": [[0.965, 13.115, 4.345], [6.627, 1.676, 0.928], [13.638, 10.947, 4.447], [7.186, 7.217, 12.755], [0.195, 1.75, 2.76], [13.761, 1.607, 11.301], [8.415, 1.088, 8.41], [8.911, 13.105, 1.201], [12.847, 5.063, 2.951], [5.119, 6.108, 6.538]]}}, "run_times": ["a learned potential's quench at 0.5 K/ps in LAMMPS, 4 melts to a run, 4 runs (400 atoms): 4,997 to 6,865 s each on 4 vCPUs (AMD EPYC).", "a learned potential's quench of 6 small cells in LAMMPS (79 atoms): 202 s on 4 vCPUs (AMD EPYC).", "r²SCAN-D3 relaxation, 6 runs (79 to 83 atoms): 117 to 340 s each on 16 vCPUs (AMD EPYC, Intel Xeon).", "r²SCAN-D3 single point, 6 runs (79 to 83 atoms): 11 to 34 s each on 16 vCPUs (AMD EPYC, Intel Xeon).", "HSE06 single point, 6 runs (79 to 83 atoms): 31 to 62 s each on 16 vCPUs (AMD EPYC, Intel Xeon)."]}